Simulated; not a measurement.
{"series": "Paramagnetic defects on a site of Ge in rutile GeO₂, at the charge +1", "what_changes": "what is there (a small v is a vacancy)", "about": "These values are gathered from the members' own records, and the series may have further members that aren't given here. A pair of members is compared in the methods that have both. The methods disagree on it if two put it in opposite orders, each by more than any stated margin, and it's otherwise too close to tell if one is within that margin. Signs are counted likewise. A percentage is null where the mean size is within the margin. Agreement between methods doesn't show that they're right.", "quantities": [{"quantity": "the principal hyperfine coupling of ⁷³Ge, for the shell and along the axis where it's largest in HSE06, in MHz", "methods_and_checks": ["These are calculated by DFT in VASP, in HSE06, a dielectric-dependent PBE0, r²SCAN and PBEsol, all at HSE06's static structure, with no spin–orbit coupling. Even in the hybrids, a small isotropic part can be off by tens of per cent or more for that reason, as each record's tests on radicals show. Each cell has one k-point. For the same spin density a coupling goes as 1/S. Against measured couplings, HSE06's median error in size was 7% for nuclei other than transition-metal guests' own, which passed our check, and 39% for those, which missed it: d³ and d⁵ ions were too small, and the d⁷ and d⁸ ions of Co, Ni and Cu too large."], "members": [{"member": "Cr_Ge, S = 1/2", "note": "a core term was replaced from the other methods", "HSE06": -24.2, "DD-PBE0": -24.1, "r²SCAN": -31.3, "PBEsol": -36.4}, {"member": "Cu_Ge, S = 2", "note": "the PAW file's error in its metal's a is large", "HSE06": 3.46, "DD-PBE0": 3.43, "r²SCAN": 4.01, "PBEsol": 3.69}, {"member": "Fe_Ge, S = 3/2", "HSE06": -4.98, "DD-PBE0": -4.95, "r²SCAN": -4.71, "PBEsol": -2.17}, {"member": "Hg_Ge, S = 1/2", "HSE06": 5.17, "DD-PBE0": 5.15, "r²SCAN": 3.22, "PBEsol": 0.32}, {"member": "Ir_Ge, S = 1", "note": "the PAW file's error in its metal's a is large", "HSE06": 3.44, "DD-PBE0": 3.42, "r²SCAN": 4.26, "PBEsol": 4.03}, {"member": "Mo_Ge, S = 1/2", "HSE06": -46.7, "DD-PBE0": -46.6, "r²SCAN": -56.6, "PBEsol": -65.5}, {"member": "Os_Ge, S = 3/2", "note": "another state is close; the PAW file's error in its metal's a is large", "HSE06": -11.6, "DD-PBE0": -11.6, "r²SCAN": -12.9, "PBEsol": -14.3}, {"member": "Pt_Ge, S = 1/2", "note": "the PAW file's error in its metal's a is large", "HSE06": 2.14, "DD-PBE0": 2.11, "r²SCAN": 2.28, "PBEsol": 1.75}, {"member": "Rh_Ge, S = 1", "HSE06": 3.34, "DD-PBE0": 3.31, "r²SCAN": 4.22, "PBEsol": 3.79}, {"member": "Ru_Ge, S = 3/2", "HSE06": -8.0, "DD-PBE0": -8.02, "r²SCAN": -8.88, "PBEsol": -9.45}, {"member": "Tc_Ge, S = 1", "note": "another state is close", "HSE06": -16.9, "DD-PBE0": -16.9, "r²SCAN": -19.8, "PBEsol": -22.4}, {"member": "W_Ge, S = 1/2", "note": "the PAW file's error in its metal's a is large", "HSE06": -65.1, "DD-PBE0": -65.1, "r²SCAN": -78.0, "PBEsol": -93.8}, {"member": "Y_Ge, S = 1", "HSE06": 4.0, "DD-PBE0": 3.94, "r²SCAN": 4.26, "PBEsol": 4.1}, {"member": "Zn_Ge, S = 3/2", "note": "In PBEsol its spin has another shape than in HSE06, and is probably another state's.", "HSE06": 5.06, "DD-PBE0": 5.01, "r²SCAN": 5.14, "PBEsol": 4.22}], "agreement": {"margin": 1.0, "all methods": {"on_each_member's_sign": {"agree": 13, "disagree": 0, "too_close_to_tell": 1}, "on_each_pair's_order": {"agree": 75, "disagree": 5, "too_close_to_tell": 11}}, "DD-PBE0 against HSE06": {"on_each_member's_sign": {"agree": 14, "disagree": 0}, "on_each_pair's_order": {"agree": 84, "disagree": 0, "too_close_to_tell": 7}, "mean_difference": -0.00214, "mean_absolute_difference_as_percent_of_the_mean_size": 0.2, "mean_absolute_difference_in_changes_between_members_as_percent_of_their_mean_size": 0.2}, "r²SCAN against HSE06": {"on_each_member's_sign": {"agree": 14, "disagree": 0}, "on_each_pair's_order": {"agree": 76, "disagree": 2, "too_close_to_tell": 13}, "mean_difference": -2.42, "mean_absolute_difference_as_percent_of_the_mean_size": 19.6, "mean_absolute_difference_in_changes_between_members_as_percent_of_their_mean_size": 20.3}, "PBEsol against HSE06": {"on_each_member's_sign": {"agree": 13, "disagree": 0, "too_close_to_tell": 1}, "on_each_pair's_order": {"agree": 75, "disagree": 5, "too_close_to_tell": 11}, "mean_difference": -5.09, "mean_absolute_difference_as_percent_of_the_mean_size": 39.0, "mean_absolute_difference_in_changes_between_members_as_percent_of_their_mean_size": 40.5}}}, {"quantity": "the principal hyperfine coupling of ¹⁷O, for the shell and along the axis where it's largest in HSE06, in MHz", "methods_and_checks": ["These are calculated by DFT in VASP, in HSE06, a dielectric-dependent PBE0, r²SCAN and PBEsol, all at HSE06's static structure, with no spin–orbit coupling. Even in the hybrids, a small isotropic part can be off by tens of per cent or more for that reason, as each record's tests on radicals show. Each cell has one k-point. For the same spin density a coupling goes as 1/S. Against measured couplings, HSE06's median error in size was 7% for nuclei other than transition-metal guests' own, which passed our check, and 39% for those, which missed it: d³ and d⁵ ions were too small, and the d⁷ and d⁸ ions of Co, Ni and Cu too large."], "members": [{"member": "Cr_Ge, S = 1/2", "note": "a core term was replaced from the other methods", "HSE06": 31.5, "DD-PBE0": 31.1, "r²SCAN": 26.6, "PBEsol": 16.1}, {"member": "Cu_Ge, S = 2", "note": "the PAW file's error in its metal's a is large", "HSE06": -84.1, "DD-PBE0": -84.2, "r²SCAN": -70.4, "PBEsol": -38.7}, {"member": "Fe_Ge, S = 3/2", "HSE06": -17.8, "DD-PBE0": -17.8, "r²SCAN": -18.5, "PBEsol": -15.3}, {"member": "Hg_Ge, S = 1/2", "HSE06": -169.0, "DD-PBE0": -169.0, "r²SCAN": -172.0, "PBEsol": -144.0}, {"member": "Ir_Ge, S = 1", "note": "the PAW file's error in its metal's a is large", "HSE06": -30.2, "DD-PBE0": -30.0, "r²SCAN": -33.3, "PBEsol": -27.3}, {"member": "Mo_Ge, S = 1/2", "HSE06": 11.2, "DD-PBE0": 11.0, "r²SCAN": 7.63, "PBEsol": 9.1}, {"member": "Os_Ge, S = 3/2", "note": "another state is close; the PAW file's error in its metal's a is large", "HSE06": -14.4, "DD-PBE0": -14.3, "r²SCAN": -17.8, "PBEsol": -13.4}, {"member": "Pt_Ge, S = 1/2", "note": "the PAW file's error in its metal's a is large", "HSE06": -68.4, "DD-PBE0": -68.0, "r²SCAN": -61.4, "PBEsol": -41.8}, {"member": "Rh_Ge, S = 1", "HSE06": -36.1, "DD-PBE0": -36.0, "r²SCAN": -38.1, "PBEsol": -30.9}, {"member": "Ru_Ge, S = 3/2", "HSE06": -16.4, "DD-PBE0": -16.3, "r²SCAN": -19.4, "PBEsol": -14.9}, {"member": "Tc_Ge, S = 1", "note": "another state is close", "HSE06": -13.3, "DD-PBE0": -13.4, "r²SCAN": -16.3, "PBEsol": -11.3}, {"member": "W_Ge, S = 1/2", "note": "the PAW file's error in its metal's a is large", "HSE06": 9.07, "DD-PBE0": 8.87, "r²SCAN": 4.11, "PBEsol": 6.0}, {"member": "Y_Ge, S = 1", "HSE06": -152.0, "DD-PBE0": -152.0, "r²SCAN": -133.0, "PBEsol": -76.3}, {"member": "Zn_Ge, S = 3/2", "note": "In PBEsol its spin has another shape than in HSE06, and is probably another state's.", "HSE06": -100.0, "DD-PBE0": -100.0, "r²SCAN": -76.3, "PBEsol": -23.2}], "agreement": {"margin": 1.0, "all methods": {"on_each_member's_sign": {"agree": 14, "disagree": 0}, "on_each_pair's_order": {"agree": 83, "disagree": 5, "too_close_to_tell": 3}}, "DD-PBE0 against HSE06": {"on_each_member's_sign": {"agree": 14, "disagree": 0}, "on_each_pair's_order": {"agree": 90, "disagree": 0, "too_close_to_tell": 1}, "mean_difference": -0.00714, "mean_absolute_difference_as_percent_of_the_mean_size": 0.3, "mean_absolute_difference_in_changes_between_members_as_percent_of_their_mean_size": 0.3}, "r²SCAN against HSE06": {"on_each_member's_sign": {"agree": 14, "disagree": 0}, "on_each_pair's_order": {"agree": 89, "disagree": 0, "too_close_to_tell": 2}, "mean_difference": 2.27, "mean_absolute_difference_as_percent_of_the_mean_size": 12.6, "mean_absolute_difference_in_changes_between_members_as_percent_of_their_mean_size": 14.1}, "PBEsol against HSE06": {"on_each_member's_sign": {"agree": 14, "disagree": 0}, "on_each_pair's_order": {"agree": 85, "disagree": 5, "too_close_to_tell": 1}, "mean_difference": 17.4, "mean_absolute_difference_as_percent_of_the_mean_size": 37.8, "mean_absolute_difference_in_changes_between_members_as_percent_of_their_mean_size": 45.0}}}]}